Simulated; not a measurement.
{"material": "R-3m NaYS₂(0001) on C2/c Ta₂O₅(110)", "family": "junctions of semiconductors and insulators", "design": {"substrate": "Ta2O5", "film": "NaYS2", "fit": 1}, "method": "One abrupt interface between two stoichiometric slabs in vacuum, at 0 K, with the film strained to the substrate. Indices are on the axes of each space group's standard setting. Each crystal was relaxed beforehand in r²SCAN+rVV10 in VASP. The learned potential PET-MAD ranked its faces and endings, and with D3 chose the arrangement, and but for magnetic metals and some other magnets set the film's thinning and inner displacements and each slab's far face, which DFT holds as they are. r²SCAN+rVV10 in our DFT code (PAW, 480 eV, dipole correction) relaxed up to 6 Å on each side of the interface, and the same atoms of each slab alone, for up to three pairs of endings. The values are those of the pair with the highest work of separation less the cost of its two cuts, which is the potential's less what the bare slabs gain in DFT. Band edges are those of the unstrained bulk crystals in HSE06, plus any spin–orbit shift from r²SCAN in VASP, lined up by the atoms' potentials in each slab's middle, and followed to the interface along any field there.", "check_against_measurements": {"summary": "The valence offsets were compared with published measurements on 103 pairs, whatever face was measured, and the conduction offsets on 40, many of them derived from measured gaps. They were 0.91 and 0.93 eV off (root mean square). Half of the valence offsets were within 0.38 eV, but 19 missed by over 1 eV, and the worst by 3.9 eV. Sorted afterwards, those with a face that is said to be made neutral by a partly filled plane, or with a warning of a field, did no better than predicting no change, and those with a gap of over 6 eV were about 1.2 eV off. The work and the dipole are unchecked. About a fifth of the library was added after this comparison: most of its magnets, ordered alloys and semimetals, every crystal of over 24 atoms, and those with Pr, Nd or a noble gas.", "properties": {"valence offset": {"bar": "missed, with a mean error in a change of 0.92 eV, against a bar of 0.35 and 1.76 for predicting no change", "least_change_taken_as_resolved": "0.95 eV"}, "conduction offset": {"bar": "missed, with a mean error in a change of 0.70 eV, against a bar of 0.35 and 1.42 for predicting no change", "least_change_taken_as_resolved": "0.95 eV"}}}, "known_limit": "Our DFT code often warns that a k-mesh, which is shifted off Γ, lacks the crystal's symmetry. For 107 bulk crystals with that warning, the HSE06 gaps were within 0.1 eV of VASP's. Its effect on the slabs is untested.", "warnings": ["This is the B form of Ta₂O₅, which is made under pressure, and not the form of usual films.", "Nothing tests how far the two crystals would react in time, or whether this interface could be grown. Other faces, endings or oxygen contents can give very different values."], "caution": "Some of these results are doubtful; see the notes after them.", "substrate": {"formula": "Ta2O5", "space_group": "C2/c", "lattice_lengths_A": [12.798, 4.838, 5.511], "face": "(110)", "cells_in_the_ending": 1, "outer_planes_before_relaxing": "TaO₂, O₂ at 1.0 Å, TaO at 1.4 Å, TaO at 2.2 Å", "on_the_relaxed_bare_face": "each element's outermost atom lies at a depth of 0.0 Å for O and 0.6 Å for Ta", "hse06_gap_eV": 4.69, "r2scan_rvv10_gap_without_spin_orbit_coupling_eV": 3.68, "spin_orbit_coupling_included": true, "bare_ionisation_energy_eV": 7.62, "bare_electron_affinity_eV": 2.94}, "film": {"formula": "NaYS2", "space_group": "R-3m", "lattice_lengths_A": [3.959, 3.959, 19.667], "face": "(0001)", "cells_in_the_ending": 2, "outer_planes_before_relaxing": "Na, S₂ at 1.8 Å", "on_the_relaxed_bare_face": "each element's outermost atom lies at a depth of 0.0 Å for Na, 1.3 Å for S and 2.8 Å for Y", "note": "The lattice lengths are the unstrained crystal's, and the bare levels the strained film's.", "hse06_gap_eV": 3.18, "r2scan_rvv10_gap_without_spin_orbit_coupling_eV": 2.63, "spin_orbit_coupling_included": true, "bare_ionisation_energy_eV": 3.91, "bare_electron_affinity_eV": 0.73}, "fit": "8 cells of NaYS₂(0001) on 3 of Ta₂O₅(110), with [1-210] along [1-12], in 110.0 Å² and 264 atoms; the film is strained by +4.7% and −3.2% in the plane and −0.2% along its normal", "values": {"valence_offset_eV": 1.61, "conduction_offset_eV": 0.1, "work_of_separation_J_per_m2": 1.22, "shortest_distance_across_A": 2.21, "interface_dipole_eV": -2.11, "alignment": "between types I and II, as the two conduction edges are nearly level"}, "standard_errors": {}, "definitions": {"valence_offset_eV": "The film's valence edge less the substrate's.", "conduction_offset_eV": "The film's conduction edge less the substrate's.", "work_of_separation_J_per_m2": "The energy to part the interface into two relaxed slabs, with the film still strained.", "shortest_distance_across_A": "The shortest distance between an atom of the substrate and one of the film.", "interface_dipole_eV": "How far joining raises the film's levels against the substrate's, from where a common vacuum level puts them."}, "search": ["the learned potential PET-MAD, with D3's dispersion, relaxed 32 placings, and has a work of separation of 1.26 J/m² for this one", "Ta₂O₅ ends, before relaxing and in one cell of its face, in TaO₂, O₂ at 1.0 Å, TaO at 1.4 Å, TaO at 2.2 Å", "NaYS₂(0001) is made neutral by a partly filled outer plane, and ends, before relaxing and in 2 cells of its face, in Na, S₂ at 1.8 Å"], "other_endings": [], "bonding": "shortest distance across 2.21 Å (Na–O, the film's atom first); contacts within 1.17 times their covalent radii and 0.7 Å of both atoms' shortest: Na–O 10.9 per nm² at 2.21–2.62 Å, S–Ta 2.7 per nm² at 2.49–2.74 Å", "structure": {"cell_A": [[3.926, 6.655, 0.0], [-12.607, 6.655, 0.0], [0.0, 0.0, 50.4]], "symbols": "O Ta O O O Ta O O Ta O O O Ta O O Ta O O O Ta O O Ta O O O Ta O O Ta O O O Ta O O Ta O O O Ta O O Ta O O O Ta O O Ta O O O Ta O O Ta O O O Ta O O Ta O O O Ta O O Ta O O O Ta O O Ta O O O Ta O O Ta O O O Ta O O Ta O O O Ta O O Ta O O O Ta O O Ta O O O Ta O O Ta O O O Ta O O Ta O O O Ta O O Ta O O O Ta O O Ta O O O Ta O O Ta O O O Ta O O Ta O O O Ta O O Ta O O O Ta O O Ta O O O Ta O Na S S Y Y S S Na Na S S Y Y S S Na Na S S Y Y S S Na Na S S Y Y S S Na Na S S Y Y S S Na Na S S Y Y S S Na Na S S Y Y S S Na Na S S Y Y S S Na Na S S Y Y S S Na Na S S Y Y S S Na Na S S Y Y S S Na Na S S Y Y S S Na", "substrate_atoms": 168, "positions_from_the_learned_potential_A": [[-9.96, 6.51, 6.64], [-4.95, 8.28, 7.28], [-5.01, 10.1, 6.77], [-7.47, 10.58, 7.69], [-6.66, 8.06, 7.79], [-5.81, 11.66, 7.88], [-3.76, 8.42, 8.65], [-8.17, 5.63, 8.73], [-7.62, 9.35, 9.11], [-10.89, 5.96, 9.2], [-5.8, 10.18, 9.54], [-7.01, 3.86, 10.27], [-6.93, 6.01, 10.25], [-7.21, 7.84, 10.35], [-4.53, 8.22, 11.27], [-4.9, 10.09, 11.32], [-8.72, 5.55, 11.37], [-7.56, 12.44, 12.05], [-6.44, 10.07, 12.31], [-4.19, 6.85, 12.53], [-3.68, 10.27, 12.82], [-2.66, 7.56, 13.29], [-7.66, 10.97, 13.57], [-5.41, 7.76, 13.79], [-9.8, 5.38, 14.05], [-7.05, 5.64, 14.7], [-6.94, 7.75, 14.83], [-7.3, 9.63, 14.88], [-4.55, 9.96, 15.73], [-8.83, 5.18, 15.78], [-3.22, 7.29, 15.91], [-5.98, 7.55, 16.55], [-6.44, 11.83, 16.81], [-4.19, 8.61, 17.04], [-7.61, 5.37, 17.32], [-2.66, 9.32, 17.79], [-7.66, 12.73, 18.08], [-5.41, 9.52, 18.3], [-4.29, 7.14, 18.56], [-7.06, 7.39, 19.23], [-6.96, 9.52, 19.3], [-7.32, 11.39, 19.38], [-8.51, 5.06, 20.32], [-3.31, 6.87, 20.29], [-3.23, 9.06, 20.38], [-6.03, 9.39, 21.05], [-4.88, 6.9, 21.28], [-4.22, 10.2, 21.54], [-2.15, 7.17, 21.87], [-6.63, 4.42, 22.32], [-6.01, 7.83, 22.61], [-5.3, 11.37, 22.98], [-4.36, 8.88, 22.92], [-6.89, 9.19, 23.77], [-6.88, 11.1, 23.8], [-11.14, 6.47, 23.88], [1.06, 6.51, 6.64], [-10.46, 8.28, 7.28], [-10.52, 10.1, 6.77], [-0.37, 3.93, 7.69], [0.43, 1.41, 7.79], [1.29, 5.0, 7.88], [-9.27, 8.42, 8.65], [2.85, 5.63, 8.73], [-0.53, 2.69, 9.11], [0.14, 5.96, 9.2], [1.29, 3.52, 9.54], [-8.6, 10.51, 10.27], [-8.52, 12.66, 10.25], [-0.12, 1.19, 10.35], [-10.04, 8.22, 11.27], [-10.41, 10.09, 11.32], [2.3, 5.55, 11.37], [-0.46, 5.79, 12.05], [0.66, 3.41, 12.31], [-9.7, 6.85, 12.53], [-9.19, 10.27, 12.82], [-8.17, 7.56, 13.29], [-0.57, 4.32, 13.57], [-10.92, 7.76, 13.79], [1.22, 5.38, 14.05], [-8.63, 12.29, 14.7], [0.15, 1.09, 14.83], [-0.21, 2.97, 14.88], [-10.06, 9.96, 15.73], [2.19, 5.18, 15.78], [-8.73, 7.29, 15.91], [-11.49, 7.55, 16.55], [0.66, 5.17, 16.81], [-9.7, 8.61, 17.04], [-9.19, 12.02, 17.32], [-8.17, 9.32, 17.79], [-0.57, 6.08, 18.08], [1.68, 2.86, 18.3], [-9.8, 7.14, 18.56], [0.03, 0.73, 19.25], [0.15, 2.86, 19.31], [-0.22, 4.72, 19.37], [2.51, 5.04, 20.37], [-8.81, 6.9, 20.28], [-8.74, 9.11, 20.43], [1.06, 2.69, 21.07], [-10.41, 6.88, 21.26], [-9.73, 10.24, 21.66], [-7.65, 7.2, 21.85], [-8.27, 11.1, 22.5], [-11.56, 7.77, 22.54], [1.65, 4.63, 23.01], [-9.87, 8.83, 22.95], [0.23, 2.48, 23.84], [0.05, 4.42, 23.84], [-0.26, 6.41, 23.88], [-4.45, 6.51, 6.64], [0.56, 8.28, 7.28], [-3.42, 3.45, 6.77], [-5.88, 3.93, 7.69], [-1.15, 8.06, 7.79], [-4.22, 5.0, 7.88], [-2.17, 1.76, 8.65], [-2.66, 5.63, 8.73], [-2.11, 9.35, 9.11], [-5.38, 5.96, 9.2], [-4.22, 3.52, 9.54], [-1.5, 3.86, 10.27], [-1.42, 6.01, 10.25], [-1.7, 7.84, 10.35], [-2.95, 1.56, 11.27], [-3.31, 3.44, 11.32], [-3.21, 5.55, 11.37], [-5.98, 5.79, 12.05], [-4.85, 3.41, 12.31], [1.32, 6.85, 12.53], [-2.1, 3.61, 12.82], [-1.07, 0.91, 13.29], [-6.08, 4.32, 13.57], [0.1, 7.76, 13.79], [-4.29, 5.38, 14.05], [-1.53, 5.64, 14.7], [-1.43, 7.75, 14.83], [-1.79, 9.63, 14.88], [-2.96, 3.3, 15.73], [-3.32, 5.18, 15.78], [2.29, 7.29, 15.91], [-0.46, 7.55, 16.55], [-4.85, 5.17, 16.81], [-2.6, 1.96, 17.04], [-2.1, 5.37, 17.32], [-1.07, 2.66, 17.79], [-6.08, 6.08, 18.08], [-3.83, 2.86, 18.3], [1.22, 7.14, 18.56], [-1.55, 7.39, 19.23], [-5.36, 2.86, 19.3], [-5.73, 4.72, 19.37], [-3.0, 5.03, 20.36], [2.18, 6.87, 20.3], [-1.65, 2.42, 20.42], [-4.45, 2.73, 21.07], [0.6, 6.9, 21.26], [-2.66, 3.54, 21.6], [-0.62, 0.52, 21.93], [-1.12, 4.36, 22.42], [-0.51, 7.78, 22.62], [-3.76, 4.7, 23.08], [-2.81, 2.2, 22.96], [-1.43, 9.14, 23.76], [-5.43, 4.39, 23.73], [-5.81, 6.43, 23.85], [-8.08, 5.78, 43.76], [-6.09, 6.83, 42.36], [-4.07, 10.15, 42.43], [-6.21, 11.21, 40.93], [-5.97, 4.59, 40.85], [-8.1, 5.63, 39.39], [-6.09, 8.98, 39.39], [-4.08, 10.08, 37.61], [-6.04, 6.75, 37.61], [-5.99, 4.56, 35.85], [-6.19, 11.21, 35.85], [-6.11, 8.97, 34.34], [-8.08, 5.64, 34.34], [-4.07, 10.05, 32.83], [-6.03, 6.72, 32.83], [-6.18, 11.19, 31.07], [-5.98, 4.53, 31.07], [-8.03, 5.58, 29.28], [-6.11, 8.98, 29.24], [-6.01, 6.74, 27.71], [-4.03, 9.99, 27.75], [-6.28, 11.13, 26.22], [-5.88, 4.43, 26.19], [-8.61, 6.8, 23.85], [-10.26, 9.11, 43.76], [-8.26, 10.16, 42.36], [-10.16, 6.82, 42.43], [0.3, 1.23, 40.93], [-8.14, 7.92, 40.85], [-10.27, 8.96, 39.39], [-8.26, 12.31, 39.39], [-10.18, 6.75, 37.61], [-8.22, 10.08, 37.61], [-8.16, 7.88, 35.85], [0.32, 1.23, 35.85], [-8.28, 12.3, 34.34], [-10.25, 8.97, 34.34], [-10.17, 6.72, 32.83], [-8.2, 10.05, 32.83], [0.33, 1.2, 31.07], [-8.15, 7.86, 31.07], [-10.24, 8.95, 29.39], [-8.28, 12.2, 29.43], [-8.29, 10.02, 27.81], [-10.2, 6.68, 27.94], [0.31, 1.05, 26.61], [-8.23, 7.74, 26.42], [-10.37, 8.81, 25.1], [0.18, 5.78, 43.76], [2.17, 6.83, 42.36], [0.27, 3.49, 42.43], [-1.87, 4.55, 40.93], [2.3, 4.59, 40.85], [0.17, 5.63, 39.39], [-1.74, 2.33, 39.39], [0.26, 3.42, 37.61], [2.22, 6.75, 37.61], [2.28, 4.56, 35.85], [-1.85, 4.56, 35.85], [-1.77, 2.31, 34.34], [0.19, 5.64, 34.34], [0.27, 3.4, 32.83], [2.23, 6.72, 32.83], [-1.84, 4.53, 31.07], [2.29, 4.53, 31.07], [0.14, 5.61, 29.4], [-1.79, 2.35, 29.39], [2.19, 6.7, 27.96], [0.26, 3.37, 27.88], [-1.57, 4.43, 26.11], [2.21, 4.5, 26.32], [-1.6, 0.88, 24.38], [-1.99, 9.11, 43.76], [-3.92, 3.51, 42.36], [-1.9, 6.82, 42.43], [-4.04, 7.88, 40.93], [0.13, 7.92, 40.85], [-2.0, 8.96, 39.39], [-3.92, 5.66, 39.39], [-1.91, 6.75, 37.61], [-3.87, 3.42, 37.61], [0.11, 7.88, 35.85], [-4.02, 7.88, 35.85], [-3.94, 5.64, 34.34], [-1.98, 8.97, 34.34], [-1.9, 6.72, 32.83], [-3.86, 3.4, 32.83], [-4.01, 7.86, 31.07], [0.12, 7.86, 31.07], [-1.94, 9.01, 29.23], [-3.92, 5.63, 29.23], [-3.75, 3.37, 27.73], [-1.83, 6.73, 27.72], [-3.94, 7.77, 26.36], [0.28, 7.78, 26.45], [-3.24, 6.97, 23.89]], "relaxed_positions_A": [[-9.96, 6.51, 6.64], [-4.95, 8.28, 7.28], [-5.01, 10.1, 6.77], [-7.47, 10.58, 7.69], [-6.66, 8.06, 7.79], [-5.81, 11.66, 7.88], [-3.76, 8.42, 8.65], [-8.17, 5.63, 8.73], [-7.62, 9.35, 9.11], [-10.89, 5.96, 9.2], [-5.8, 10.18, 9.54], [-7.01, 3.86, 10.27], [-6.93, 6.01, 10.25], [-7.21, 7.84, 10.35], [-4.53, 8.22, 11.27], [-4.9, 10.09, 11.32], [-8.72, 5.55, 11.37], [-7.56, 12.44, 12.05], [-6.44, 10.07, 12.31], [-4.19, 6.85, 12.53], [-3.68, 10.27, 12.82], [-2.66, 7.56, 13.29], [-7.66, 10.97, 13.57], [-5.41, 7.76, 13.79], [-9.8, 5.38, 14.05], [-7.05, 5.64, 14.7], [-6.94, 7.75, 14.83], [-7.3, 9.63, 14.88], [-4.55, 9.96, 15.73], [-8.83, 5.18, 15.78], [-3.22, 7.29, 15.91], [-5.98, 7.55, 16.55], [-6.44, 11.83, 16.81], [-4.19, 8.61, 17.04], [-7.61, 5.37, 17.32], [-2.66, 9.32, 17.79], [-7.66, 12.73, 18.08], [-5.41, 9.52, 18.3], [-4.29, 7.14, 18.56], [-7.05, 7.4, 19.22], [-6.96, 9.52, 19.32], [-7.32, 11.39, 19.38], [-8.51, 5.05, 20.31], [-3.3, 6.87, 20.3], [-3.22, 9.07, 20.38], [-6.03, 9.38, 21.05], [-4.86, 6.91, 21.28], [-4.22, 10.2, 21.55], [-2.13, 7.16, 21.86], [-6.64, 4.42, 22.33], [-6.01, 7.83, 22.63], [-5.31, 11.36, 22.98], [-4.35, 8.87, 22.92], [-6.87, 9.19, 23.77], [-6.88, 11.1, 23.82], [-11.15, 6.47, 23.89], [1.06, 6.51, 6.64], [-10.46, 8.28, 7.28], [-10.52, 10.1, 6.77], [-0.37, 3.93, 7.69], [0.43, 1.41, 7.79], [1.29, 5.0, 7.88], [-9.27, 8.42, 8.65], [2.85, 5.63, 8.73], [-0.53, 2.69, 9.11], [0.14, 5.96, 9.2], [1.29, 3.52, 9.54], [-8.6, 10.51, 10.27], [-8.52, 12.66, 10.25], [-0.12, 1.19, 10.35], [-10.04, 8.22, 11.27], [-10.41, 10.09, 11.32], [2.3, 5.55, 11.37], [-0.46, 5.79, 12.05], [0.66, 3.41, 12.31], [-9.7, 6.85, 12.53], [-9.19, 10.27, 12.82], [-8.17, 7.56, 13.29], [-0.57, 4.32, 13.57], [-10.92, 7.76, 13.79], [1.22, 5.38, 14.05], [-8.63, 12.29, 14.7], [0.15, 1.09, 14.83], [-0.21, 2.97, 14.88], [-10.06, 9.96, 15.73], [2.19, 5.18, 15.78], [-8.73, 7.29, 15.91], [-11.49, 7.55, 16.55], [0.66, 5.17, 16.81], [-9.7, 8.61, 17.04], [-9.19, 12.02, 17.32], [-8.17, 9.32, 17.79], [-0.57, 6.08, 18.08], [1.68, 2.86, 18.3], [-9.8, 7.14, 18.56], [0.04, 0.73, 19.24], [0.15, 2.86, 19.32], [-0.22, 4.73, 19.38], [2.51, 5.04, 20.36], [-8.8, 6.9, 20.29], [-8.74, 9.11, 20.43], [1.06, 2.68, 21.07], [-10.4, 6.89, 21.26], [-9.73, 10.24, 21.67], [-7.64, 7.19, 21.85], [-8.27, 11.08, 22.52], [-11.55, 7.77, 22.56], [1.65, 4.63, 23.01], [-9.86, 8.82, 22.96], [0.24, 2.48, 23.84], [0.05, 4.42, 23.85], [-0.25, 6.41, 23.88], [-4.45, 6.51, 6.64], [0.56, 8.28, 7.28], [-3.42, 3.45, 6.77], [-5.88, 3.93, 7.69], [-1.15, 8.06, 7.79], [-4.22, 5.0, 7.88], [-2.17, 1.76, 8.65], [-2.66, 5.63, 8.73], [-2.11, 9.35, 9.11], [-5.38, 5.96, 9.2], [-4.22, 3.52, 9.54], [-1.5, 3.86, 10.27], [-1.42, 6.01, 10.25], [-1.7, 7.84, 10.35], [-2.95, 1.56, 11.27], [-3.31, 3.44, 11.32], [-3.21, 5.55, 11.37], [-5.98, 5.79, 12.05], [-4.85, 3.41, 12.31], [1.32, 6.85, 12.53], [-2.1, 3.61, 12.82], [-1.07, 0.91, 13.29], [-6.08, 4.32, 13.57], [0.1, 7.76, 13.79], [-4.29, 5.38, 14.05], [-1.53, 5.64, 14.7], [-1.43, 7.75, 14.83], [-1.79, 9.63, 14.88], [-2.96, 3.3, 15.73], [-3.32, 5.18, 15.78], [2.29, 7.29, 15.91], [-0.46, 7.55, 16.55], [-4.85, 5.17, 16.81], [-2.6, 1.96, 17.04], [-2.1, 5.37, 17.32], [-1.07, 2.66, 17.79], [-6.08, 6.08, 18.08], [-3.83, 2.86, 18.3], [1.22, 7.14, 18.56], [-1.54, 7.39, 19.22], [-5.36, 2.86, 19.31], [-5.73, 4.73, 19.38], [-3.0, 5.02, 20.34], [2.19, 6.87, 20.3], [-1.65, 2.43, 20.42], [-4.44, 2.72, 21.06], [0.61, 6.91, 21.26], [-2.65, 3.55, 21.6], [-0.61, 0.51, 21.91], [-1.12, 4.36, 22.43], [-0.5, 7.78, 22.63], [-3.76, 4.69, 23.07], [-2.79, 2.2, 22.96], [-1.42, 9.14, 23.75], [-5.42, 4.39, 23.74], [-5.79, 6.43, 23.86], [-8.05, 5.79, 43.8], [-6.06, 6.84, 42.39], [-4.03, 10.16, 42.46], [-6.18, 11.21, 40.96], [-5.94, 4.6, 40.88], [-8.07, 5.64, 39.42], [-6.05, 8.99, 39.42], [-4.05, 10.08, 37.64], [-6.01, 6.76, 37.64], [-5.95, 4.56, 35.88], [-6.16, 11.22, 35.88], [-6.08, 8.97, 34.37], [-8.04, 5.65, 34.37], [-4.04, 10.06, 32.87], [-6.0, 6.73, 32.87], [-6.15, 11.19, 31.1], [-5.94, 4.54, 31.1], [-8.0, 5.58, 29.27], [-6.07, 8.99, 29.24], [-5.98, 6.76, 27.71], [-4.0, 10.0, 27.74], [-6.26, 11.13, 26.23], [-5.85, 4.43, 26.19], [-8.61, 6.79, 23.87], [-10.22, 9.11, 43.8], [-8.23, 10.17, 42.39], [-10.13, 6.83, 42.46], [0.33, 1.23, 40.96], [-8.11, 7.92, 40.88], [-10.24, 8.97, 39.42], [-8.22, 12.32, 39.42], [-10.14, 6.76, 37.64], [-8.18, 10.08, 37.64], [-8.12, 7.89, 35.88], [0.35, 1.24, 35.88], [-8.25, 12.3, 34.37], [-10.21, 8.97, 34.37], [-10.13, 6.73, 32.87], [-8.17, 10.06, 32.87], [0.36, 1.21, 31.1], [-8.11, 7.87, 31.1], [-10.21, 8.96, 29.4], [-8.25, 12.2, 29.44], [-8.26, 10.03, 27.83], [-10.18, 6.69, 27.95], [0.35, 1.06, 26.61], [-8.21, 7.76, 26.42], [-10.34, 8.84, 25.11], [0.22, 5.79, 43.8], [2.21, 6.84, 42.39], [0.31, 3.5, 42.46], [-1.84, 4.56, 40.96], [2.33, 4.6, 40.88], [0.2, 5.64, 39.42], [-1.71, 2.34, 39.42], [0.29, 3.43, 37.64], [2.26, 6.76, 37.64], [2.31, 4.56, 35.88], [-1.82, 4.56, 35.88], [-1.74, 2.32, 34.37], [0.22, 5.65, 34.37], [0.3, 3.4, 32.87], [2.27, 6.73, 32.87], [-1.81, 4.54, 31.1], [2.32, 4.54, 31.1], [0.17, 5.62, 29.41], [-1.76, 2.37, 29.4], [2.23, 6.72, 27.98], [0.3, 3.39, 27.89], [-1.52, 4.44, 26.09], [2.25, 4.53, 26.31], [-1.59, 0.94, 24.44], [-1.95, 9.11, 43.8], [-3.89, 3.51, 42.39], [-1.86, 6.83, 42.46], [-4.01, 7.89, 40.96], [0.16, 7.92, 40.88], [-1.97, 8.97, 39.42], [-3.88, 5.66, 39.42], [-1.88, 6.76, 37.64], [-3.84, 3.43, 37.64], [0.14, 7.89, 35.88], [-3.99, 7.89, 35.88], [-3.91, 5.65, 34.37], [-1.95, 8.97, 34.37], [-1.87, 6.73, 32.87], [-3.83, 3.4, 32.87], [-3.98, 7.87, 31.1], [0.15, 7.87, 31.1], [-1.91, 9.03, 29.23], [-3.88, 5.65, 29.23], [-3.72, 3.39, 27.75], [-1.8, 6.76, 27.73], [-3.91, 7.78, 26.36], [0.32, 7.79, 26.46], [-3.22, 6.96, 23.9]], "largest_force_eV_per_A": 0.07}, "notes_on_the_results": {"warnings": ["NaYS₂'s bare levels, and so the dipole, are those of its partly filled plane, and may be far from a real surface's. So may the line-up, where the crystals hardly bond.", "The joined cell has rearranged, moving an atom of Na in NaYS₂ by 2.9 Å, and another search could end elsewhere.", "The crystals have begun to react or mix, and the values include that. These atoms have lost at least half of their shortest bonds to their own crystal, and are bonded to the other: 1 Na of NaYS₂ (from S to O)."]}, "run_times": ["structure search with the learned potential PET-MAD and D3 (264 atoms): 1,288 s on 16 vCPUs (AMD EPYC).", "r²SCAN+rVV10 potentials and edges of a bulk crystal in our DFT code, 2 runs (4 to 14 atoms): 6 to 9 s each on 16 vCPUs (AMD EPYC, Intel Xeon).", "HSE06 band edges of a bulk crystal in our DFT code, 2 runs (4 to 14 atoms): 6 to 10 s each on 16 vCPUs (AMD EPYC).", "r²SCAN+rVV10 relaxation of a slab in our DFT code, 3 runs (96 to 264 atoms): 71 to 971 s each on 16 vCPUs (AMD EPYC, Intel Xeon).", "r²SCAN+rVV10 single point of a slab in our DFT code (264 atoms): 236 s on 60 vCPUs (Intel Xeon).", "r²SCAN+rVV10 single point of a slab in our DFT code, 2 runs (96 to 168 atoms): 107 to 144 s each on 16 vCPUs (AMD EPYC)."]}